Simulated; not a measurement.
{"material": "Im-3m Li(111) on I4mm Pb₂ZrTiO₆(110) [perovskite (100)]", "family": "metals on semiconductors and insulators", "design": {"substrate": "Pb2ZrTiO6", "film": "Li", "fit": 1}, "method": "One abrupt interface between two stoichiometric slabs in vacuum, at 0 K, with the film strained to the substrate. Indices are on the axes of each space group's standard setting. Each crystal was relaxed beforehand in r²SCAN+rVV10 in VASP. The learned potential PET-MAD ranked its faces and endings, and with D3 chose the arrangement, and but for magnetic metals and some other magnets set the film's thinning and inner displacements and each slab's far face, which DFT holds as they are. r²SCAN+rVV10 in our DFT code (PAW, 480 eV, dipole correction) relaxed up to 6 Å on each side of the interface, and the same atoms of each slab alone, for up to three pairs of endings. The values are those of the pair with the highest work of separation less the cost of its two cuts, which is the potential's less what the bare slabs gain in DFT. Band edges are those of the unstrained bulk crystals in HSE06, plus any spin–orbit shift, lined up by the atoms' potentials in each slab's middle, and followed to the interface along any field there. The spin–orbit shifts of Pb₂ZrTiO₆ are HSE06's own, on that build. They're how far the whole zone's edges move, against the mean potential, when the coupling is turned on.", "check_against_measurements": {"summary": "The barriers were compared with published measurements on 249 pairs, whatever face was measured and with a pair's two barriers related by its measured gap, and were 0.45 eV off for electrons and 0.53 for holes (root mean square), with the largest misses on wide gaps. Their differences between two substrates under one metal beat predicting none, though for electrons only narrowly without the gaps of over 5 eV, but those between two metals on one substrate didn't: they were 0.44 eV off against 0.38, though 70% of those measured at 0.2 eV or more had the right sign. The works were compared with those of 62 pairs, mostly from liquid drops on ceramics or glass and then raised by 28% (the median by which the solid metals' calculated surface energies exceed their liquids' measured surface tensions), and were 0.76 J/m² too high on average, most of all on nitrides, SiC and diamond, and their differences were worse than predicting none (1.04 against 0.54 J/m²). The dipole is unchecked. Where two metals' barriers were calculated to differ by 0.65 eV or more, the measured difference was typically a third of that, so a ranking of metals is the calculation's, and may not hold in real contacts. The 25 electron barriers that were calculated at 0.6 eV or less, with 1.5 eV or more for holes, were 0.5 eV too low on average. About a fifth of the library was added after this comparison: most of its magnets, ordered alloys and semimetals, every crystal of over 24 atoms, and those with Pr, Nd or a noble gas. Eleven electron barriers with those metals, seven of them Cr's, were then 0.77 eV off, or 0.43 without Cr on BN, which was 2.2 eV too low. Three more were stopped unfinished.", "properties": {"electron barrier": {"bar": "missed, with an error in a change of substrate of 0.63 eV, against a bar of 0.40 and 1.31 for predicting no change", "least_change_taken_as_resolved": "0.65 eV"}, "hole barrier": {"bar": "missed, with an error in a change of substrate of 0.80 eV, against a bar of 0.40 and 1.71 for predicting no change", "least_change_taken_as_resolved": "0.8 eV"}}, "failed": {"a barrier's change between two metals on one substrate": "an error of 0.44 eV, against a bar of 0.40 and 0.38 for predicting no change", "work of separation": "an error in a change of 1.04 J/m², against a bar of 0.45 and 0.54 for predicting no change"}}, "known_limit": "Against measurements of liquid metals on crystals with a gap, this method's works of separation did worse than predicting no change. They are those of ideal, clean faces, and can be many times the measured ones, above all on diamond, SiC and nitrides. Our DFT code often warns that a k-mesh, which is shifted off Γ, lacks the crystal's symmetry. For 107 bulk crystals with that warning, the HSE06 gaps were within 0.1 eV of VASP's. Its effect on the slabs is untested.", "warnings": ["Pb₂ZrTiO₆ is a small ordered cell, which stands for a crystal whose mixed atoms are usually disordered. Its gap and band edges may differ from a random one's by a few tenths of an eV.", "Nothing tests how far the two crystals would react in time, or whether this interface could be grown. Other faces, endings or oxygen contents can give very different values."], "caution": "Some of these results are doubtful; see the notes after them.", "substrate": {"formula": "Pb2ZrTiO6", "space_group": "I4mm", "lattice_lengths_A": [5.683, 5.683, 8.287], "face": "(110)", "cells_in_the_ending": 1, "outer_planes_before_relaxing": "Pb₂O₂, ZrTiO₄ at 2.1 Å", "on_the_relaxed_bare_face": "each element's outermost atom lies at a depth of 0.0 Å for O, 0.0 Å for Pb, 2.0 Å for Ti and 2.0 Å for Zr", "hse06_gap_eV": 3.11, "r2scan_rvv10_gap_without_spin_orbit_coupling_eV": 2.58, "spin_orbit_coupling_included": true, "bare_ionisation_energy_eV": 5.6, "bare_electron_affinity_eV": 2.49}, "film": {"formula": "Li", "space_group": "Im-3m", "lattice_lengths_A": [3.474, 3.474, 3.474], "face": "(111)", "cells_in_the_ending": 1, "outer_planes_before_relaxing": "Li, Li at 1.0 Å, Li at 2.0 Å", "note": "The lattice lengths are the unstrained crystal's, and the bare levels the strained film's.", "bare_work_function_eV": 2.89}, "fit": "5 cells of Li(111) on 3 of Pb₂ZrTiO₆(110), with [1-21] along [001], in 99.9 Å² and 210 atoms; the film is strained by −1.8% and −2.6% in the plane and +1.4% along its normal", "values": {"electron_barrier_eV": 0.4, "hole_barrier_eV": 2.71, "work_of_separation_J_per_m2": 2.36, "shortest_distance_across_A": 1.8, "interface_dipole_eV": -0.0}, "standard_errors": {}, "definitions": {"electron_barrier_eV": "The substrate's conduction edge less the Fermi level.", "hole_barrier_eV": "The Fermi level less the substrate's valence edge.", "work_of_separation_J_per_m2": "The energy to part the interface into two relaxed slabs, with the film still strained.", "shortest_distance_across_A": "The shortest distance between an atom of the substrate and one of the film.", "interface_dipole_eV": "How far joining raises the film's levels against the substrate's, from where a common vacuum level puts them."}, "search": ["the learned potential PET-MAD, with D3's dispersion, relaxed 32 placings of 2 pairs of endings, and has a work of separation of 1.17 J/m² for this one", "Pb₂ZrTiO₆ ends, before relaxing and in one cell of its face, in Pb₂O₂, ZrTiO₄ at 2.1 Å", "Pb₂ZrTiO₆'s indices are on its ordered cell's axes, and its (110) is the (100) face of its parent perovskite"], "other_endings": null, "bonding": "shortest distance across 1.80 Å (Li–O, the film's atom first); contacts within 1.17 times their covalent radii and 0.7 Å of both atoms' shortest: Li–O 16.0 per nm² at 1.80–2.04 Å, Li–Pb 14.0 per nm² at 2.75–3.15 Å", "structure": {"cell_A": [[-5.949, 5.769, 0.0], [-5.418, -11.539, 0.0], [0.0, 0.0, 44.8]], "symbols": "Zr Ti O O O O O Pb Pb O Zr Ti O O O O O Pb Pb O Zr Ti O O O O O Pb Pb O Zr Ti O O O O O Pb Pb O Zr Ti O O O O O Pb Pb O Zr Ti O O O O O Pb Pb O Zr Ti O O O O O Pb Pb O Zr Ti O O O O O Pb Pb O Zr Ti O O O O O Pb Pb O Zr Ti O O O O O Pb Pb O Zr Ti O O O O O Pb Pb O Zr Ti O O O O O Pb Pb O Zr Ti O O O O O Pb Pb O Zr Ti O O O O O Pb Pb O Zr Ti O O O O O Pb Pb O Li Li Li Li Li Li Li Li Li Li Li Li Li Li Li Li Li Li Li Li Li Li Li Li Li Li Li Li Li Li Li Li Li Li Li Li Li Li Li Li Li Li Li Li Li Li Li Li Li Li Li Li Li Li Li Li Li Li Li Li", "substrate_atoms": 150, "positions_from_the_learned_potential_A": [[-4.08, -1.64, 7.19], [-7.04, 1.24, 7.29], [-5.5, -0.28, 7.17], [-2.42, -3.25, 7.19], [-5.38, -3.29, 7.1], [-2.48, -0.29, 7.11], [-6.88, 1.08, 9.08], [-1.29, -1.54, 8.95], [-4.08, -4.41, 8.98], [-3.92, -1.8, 9.13], [-7.06, 1.25, 11.16], [-4.08, -1.64, 11.15], [-2.52, -3.18, 11.11], [-5.37, -0.37, 11.14], [-2.52, -0.45, 11.15], [-5.24, -3.23, 11.15], [-3.88, -1.84, 13.08], [-4.15, -4.37, 13.14], [-1.35, -1.49, 13.14], [-6.85, 1.05, 13.2], [-4.09, -1.63, 15.15], [-7.05, 1.24, 15.15], [-5.49, -0.27, 15.15], [-2.42, -3.25, 15.15], [-5.32, -3.32, 15.15], [-2.44, -0.35, 15.15], [-6.85, 1.05, 17.1], [-1.35, -1.49, 17.16], [-4.15, -4.37, 17.16], [-3.88, -1.84, 17.21], [-7.06, 1.25, 19.17], [-4.08, -1.65, 19.17], [-2.52, -3.16, 19.17], [-5.39, -0.37, 19.17], [-2.52, -0.44, 19.17], [-5.24, -3.24, 19.17], [-3.93, -1.85, 21.15], [-4.09, -4.33, 21.08], [-1.37, -1.37, 21.14], [-6.83, 0.94, 21.24], [-3.9, -1.71, 23.31], [-7.08, 1.25, 23.15], [-5.44, -0.38, 23.45], [-2.42, -3.28, 23.05], [-5.26, -3.39, 23.31], [-2.52, -0.24, 23.11], [-6.9, 1.23, 25.13], [-1.1, -2.05, 25.51], [-4.39, -4.74, 25.02], [-3.65, -1.9, 25.38], [-9.68, -7.41, 7.19], [-6.69, -10.3, 7.29], [-5.67, 5.49, 7.17], [-8.01, -9.02, 7.19], [-5.56, 2.48, 7.1], [-8.08, -6.06, 7.11], [-6.53, -10.46, 9.08], [-6.89, -7.31, 8.95], [-4.25, 1.36, 8.98], [-4.1, 3.96, 9.13], [-1.29, 1.25, 11.16], [-4.26, 4.13, 11.15], [-2.7, 2.59, 11.11], [-10.97, -6.14, 11.14], [-8.11, -6.22, 11.15], [-5.42, 2.54, 11.15], [-4.06, 3.93, 13.08], [-4.32, 1.39, 13.14], [-6.94, -7.26, 13.14], [-1.08, 1.05, 13.2], [-4.26, 4.14, 15.15], [-1.28, 1.24, 15.15], [-5.67, 5.5, 15.15], [-2.59, 2.52, 15.15], [-5.5, 2.45, 15.15], [-8.03, -6.12, 15.15], [-1.08, 1.05, 17.1], [-6.94, -7.26, 17.16], [-4.32, 1.39, 17.16], [-4.06, 3.93, 17.21], [-1.29, 1.25, 19.17], [-4.25, 4.12, 19.17], [-2.69, 2.61, 19.17], [-5.57, 5.4, 19.17], [-8.12, -6.21, 19.17], [-5.41, 2.53, 19.17], [-4.01, 3.89, 21.1], [-4.25, 1.37, 21.06], [-6.91, -7.32, 21.06], [-1.11, 1.07, 21.18], [-4.33, 4.2, 23.11], [-6.57, -10.41, 23.43], [-5.72, 5.53, 23.02], [-8.01, -9.01, 23.39], [-5.4, 2.37, 23.1], [-7.98, -6.19, 23.12], [-6.45, -10.52, 25.22], [-7.03, -7.36, 24.82], [-4.16, 1.52, 24.84], [-4.11, 3.93, 25.16], [-3.9, -7.41, 7.19], [-6.87, -4.53, 7.29], [-5.32, -6.05, 7.17], [-8.19, -3.25, 7.19], [-5.2, -9.06, 7.1], [-8.25, -0.29, 7.11], [-6.71, -4.69, 9.08], [-7.06, -1.54, 8.95], [-9.85, -4.41, 8.98], [-3.75, -7.57, 9.13], [-6.88, -4.52, 11.16], [-3.9, -7.41, 11.15], [-8.29, -3.18, 11.11], [-5.2, -6.14, 11.14], [-8.29, -0.45, 11.15], [-5.06, -9.0, 11.15], [-3.7, -7.61, 13.08], [-9.92, -4.37, 13.14], [-7.12, -1.49, 13.14], [-6.68, -4.72, 13.2], [-3.91, -7.4, 15.15], [-6.87, -4.53, 15.15], [-5.31, -6.04, 15.15], [-8.19, -3.25, 15.15], [-5.14, -9.09, 15.15], [-8.21, -0.35, 15.15], [-6.68, -4.72, 17.1], [-7.12, -1.49, 17.16], [-9.92, -4.37, 17.16], [-3.7, -7.61, 17.21], [-6.89, -4.52, 19.17], [-3.9, -7.42, 19.17], [-8.29, -3.16, 19.17], [-5.21, -6.14, 19.17], [-8.29, -0.44, 19.17], [-5.06, -9.01, 19.17], [-3.69, -7.55, 21.16], [-10.04, -4.36, 21.13], [-7.14, -1.53, 21.08], [-6.58, -4.76, 21.24], [-3.81, -7.6, 23.3], [-6.88, -4.49, 23.14], [-5.24, -6.14, 23.47], [-8.13, -3.22, 23.05], [-5.23, -9.04, 23.1], [-8.19, -0.36, 23.35], [-6.84, -4.67, 25.11], [-6.77, -1.21, 25.06], [-9.37, -4.6, 25.5], [-9.61, -2.12, 25.38], [-6.04, -0.92, 37.7], [-5.35, 1.77, 36.35], [-3.36, -0.16, 35.65], [-6.02, -0.93, 34.62], [-5.33, 1.76, 33.49], [-3.34, -0.17, 32.6], [-6.01, -0.97, 31.57], [-5.28, 1.74, 30.67], [-3.42, -0.23, 29.55], [-6.16, -1.15, 28.52], [-5.25, 1.63, 27.89], [-3.36, -0.44, 26.5], [-9.4, -4.38, 37.7], [-8.7, -1.69, 36.35], [-6.71, -3.62, 35.65], [-9.38, -4.39, 34.62], [-8.69, -1.7, 33.49], [-6.7, -3.63, 32.6], [-9.38, -4.37, 31.6], [-8.65, -1.67, 30.35], [-6.76, -3.77, 29.62], [-9.45, -4.51, 28.56], [-8.8, -1.83, 27.08], [-6.73, -3.97, 26.77], [-4.74, -5.53, 37.7], [-4.05, -2.84, 36.35], [-8.01, 1.0, 35.65], [-4.73, -5.55, 34.62], [-4.04, -2.86, 33.49], [-8.0, 0.98, 32.6], [-4.69, -5.55, 31.56], [-4.06, -2.88, 30.35], [-7.85, 1.08, 29.62], [-4.48, -5.39, 28.51], [-3.91, -2.68, 27.09], [-7.69, 1.08, 26.75], [-1.39, -2.07, 37.7], [-0.69, 0.62, 36.35], [-4.65, 4.46, 35.65], [-1.37, -2.08, 34.62], [-0.68, 0.6, 33.49], [-4.64, 4.44, 32.6], [-1.39, -2.08, 31.59], [-0.65, 0.59, 30.4], [-4.53, 4.35, 29.71], [-1.24, -1.97, 28.56], [-0.8, 0.76, 27.01], [-9.8, -7.28, 26.9], [-2.68, 2.55, 37.7], [-7.41, -6.31, 36.35], [-5.42, -8.24, 35.65], [-2.67, 2.53, 34.62], [-7.39, -6.32, 33.49], [-5.41, -8.25, 32.6], [-2.61, 2.47, 31.63], [-7.37, -6.37, 30.69], [-5.34, -8.17, 29.56], [-2.54, 2.39, 28.68], [-7.22, -6.41, 27.95], [-5.1, -8.19, 26.53]], "relaxed_positions_A": [[-4.08, -1.64, 7.19], [-7.04, 1.24, 7.29], [-5.5, -0.28, 7.17], [-2.42, -3.25, 7.19], [-5.38, -3.29, 7.1], [-2.48, -0.29, 7.11], [-6.88, 1.08, 9.08], [-1.29, -1.54, 8.95], [-4.08, -4.41, 8.98], [-3.92, -1.8, 9.13], [-7.06, 1.25, 11.16], [-4.08, -1.64, 11.15], [-2.52, -3.18, 11.11], [-5.37, -0.37, 11.14], [-2.52, -0.45, 11.15], [-5.24, -3.23, 11.15], [-3.88, -1.84, 13.08], [-4.15, -4.37, 13.14], [-1.35, -1.49, 13.14], [-6.85, 1.05, 13.2], [-4.09, -1.63, 15.15], [-7.05, 1.24, 15.15], [-5.49, -0.27, 15.15], [-2.42, -3.25, 15.15], [-5.32, -3.32, 15.15], [-2.44, -0.35, 15.15], [-6.85, 1.05, 17.1], [-1.35, -1.49, 17.16], [-4.15, -4.37, 17.16], [-3.88, -1.84, 17.21], [-7.06, 1.25, 19.17], [-4.08, -1.65, 19.17], [-2.52, -3.16, 19.17], [-5.39, -0.37, 19.17], [-2.52, -0.44, 19.17], [-5.24, -3.24, 19.17], [-3.84, -1.81, 21.11], [-4.04, -4.25, 21.16], [-1.35, -1.45, 20.99], [-6.87, 1.03, 21.22], [-4.01, -1.6, 23.31], [-6.96, 1.29, 23.18], [-5.5, -0.25, 23.31], [-2.42, -3.24, 23.15], [-5.43, -3.18, 22.92], [-2.36, -0.38, 23.25], [-7.19, 1.09, 25.11], [-0.93, -0.35, 28.21], [-3.93, -4.2, 28.31], [-4.07, -2.27, 25.2], [-9.68, -7.41, 7.19], [-6.69, -10.3, 7.29], [-5.67, 5.49, 7.17], [-8.01, -9.02, 7.19], [-5.56, 2.48, 7.1], [-8.08, -6.06, 7.11], [-6.53, -10.46, 9.08], [-6.89, -7.31, 8.95], [-4.25, 1.36, 8.98], [-4.1, 3.96, 9.13], [-1.29, 1.25, 11.16], [-4.26, 4.13, 11.15], [-2.7, 2.59, 11.11], [-10.97, -6.14, 11.14], [-8.11, -6.22, 11.15], [-5.42, 2.54, 11.15], [-4.06, 3.93, 13.08], [-4.32, 1.39, 13.14], [-6.94, -7.26, 13.14], [-1.08, 1.05, 13.2], [-4.26, 4.14, 15.15], [-1.28, 1.24, 15.15], [-5.67, 5.5, 15.15], [-2.59, 2.52, 15.15], [-5.5, 2.45, 15.15], [-8.03, -6.12, 15.15], [-1.08, 1.05, 17.1], [-6.94, -7.26, 17.16], [-4.32, 1.39, 17.16], [-4.06, 3.93, 17.21], [-1.29, 1.25, 19.17], [-4.25, 4.12, 19.17], [-2.69, 2.61, 19.17], [-5.57, 5.4, 19.17], [-8.12, -6.21, 19.17], [-5.41, 2.53, 19.17], [-4.09, 3.98, 21.15], [-4.25, 1.49, 21.2], [-6.99, -7.25, 21.16], [-1.04, 0.95, 21.22], [-4.2, 4.11, 23.33], [-6.7, -10.23, 23.22], [-5.68, 5.42, 23.67], [-8.09, -9.08, 22.95], [-5.64, 2.6, 23.14], [-8.0, -6.15, 23.26], [-6.71, -9.98, 25.12], [-6.73, -6.83, 25.11], [-3.53, 1.44, 25.69], [-3.78, 3.72, 25.3], [-3.9, -7.41, 7.19], [-6.87, -4.53, 7.29], [-5.32, -6.05, 7.17], [-8.19, -3.25, 7.19], [-5.2, -9.06, 7.1], [-8.25, -0.29, 7.11], [-6.71, -4.69, 9.08], [-7.06, -1.54, 8.95], [-9.85, -4.41, 8.98], [-3.75, -7.57, 9.13], [-6.88, -4.52, 11.16], [-3.9, -7.41, 11.15], [-8.29, -3.18, 11.11], [-5.2, -6.14, 11.14], [-8.29, -0.45, 11.15], [-5.06, -9.0, 11.15], [-3.7, -7.61, 13.08], [-9.92, -4.37, 13.14], [-7.12, -1.49, 13.14], [-6.68, -4.72, 13.2], [-3.91, -7.4, 15.15], [-6.87, -4.53, 15.15], [-5.31, -6.04, 15.15], [-8.19, -3.25, 15.15], [-5.14, -9.09, 15.15], [-8.21, -0.35, 15.15], [-6.68, -4.72, 17.1], [-7.12, -1.49, 17.16], [-9.92, -4.37, 17.16], [-3.7, -7.61, 17.21], [-6.89, -4.52, 19.17], [-3.9, -7.42, 19.17], [-8.29, -3.16, 19.17], [-5.21, -6.14, 19.17], [-8.29, -0.44, 19.17], [-5.06, -9.01, 19.17], [-3.71, -7.59, 21.11], [-9.89, -4.31, 21.18], [-7.08, -1.45, 21.16], [-6.73, -4.81, 21.21], [-3.92, -7.37, 23.18], [-6.75, -4.42, 23.1], [-5.33, -5.98, 23.34], [-8.29, -3.33, 23.12], [-5.17, -9.05, 23.06], [-8.16, -0.42, 23.1], [-6.87, -4.51, 25.09], [-6.98, -1.16, 24.99], [-9.2, -4.17, 25.13], [-9.47, -1.89, 25.21], [-6.13, -1.67, 38.1], [-5.44, 1.02, 36.75], [-3.45, -0.91, 36.05], [-6.12, -1.68, 35.02], [-5.42, 1.01, 33.89], [-3.44, -0.92, 33.01], [-6.09, -1.67, 31.83], [-5.36, 0.99, 30.75], [-3.4, -1.23, 29.78], [-6.03, -1.88, 28.66], [-7.05, 1.32, 26.89], [-1.09, -1.79, 23.7], [-9.49, -5.13, 38.1], [-8.79, -2.44, 36.75], [-6.81, -4.37, 36.05], [-9.47, -5.14, 35.02], [-8.78, -2.45, 33.89], [-6.79, -4.38, 33.01], [-9.51, -5.15, 31.87], [-8.71, -2.62, 30.72], [-6.56, -4.5, 29.7], [-9.68, -4.78, 28.63], [-9.63, -1.15, 26.86], [-5.39, -3.57, 25.81], [-4.84, -6.28, 38.1], [-4.14, -3.59, 36.75], [-8.1, 0.25, 36.05], [-4.82, -6.3, 35.02], [-4.13, -3.61, 33.89], [-8.09, 0.23, 33.01], [-4.75, -6.38, 32.07], [-4.05, -3.75, 31.02], [-8.0, 0.11, 29.85], [-4.72, -6.7, 29.33], [-3.31, -1.78, 26.78], [-8.88, 1.96, 24.91], [-1.48, -2.82, 38.1], [-0.78, -0.13, 36.75], [-4.74, 3.71, 36.05], [-1.46, -2.83, 35.02], [-0.77, -0.15, 33.89], [-4.73, 3.69, 33.01], [-1.41, -2.91, 32.09], [-0.95, -0.27, 30.99], [-4.73, 3.96, 29.84], [-1.39, -2.94, 29.12], [-0.38, -0.02, 25.41], [-10.03, -7.56, 26.89], [-2.78, 1.8, 38.1], [-7.5, -7.06, 36.75], [-5.51, -8.99, 36.05], [-2.76, 1.78, 35.02], [-7.49, -7.07, 33.89], [-5.5, -9.0, 33.01], [-2.82, 1.79, 31.98], [-7.47, -7.05, 31.04], [-5.92, -9.28, 29.82], [-3.15, 1.54, 28.77], [-7.42, -7.1, 28.26], [-6.2, -9.42, 26.79]], "largest_force_eV_per_A": 0.064}, "notes_on_the_results": {"warnings": ["The joined cell has rearranged, moving an atom of Pb in Pb₂ZrTiO₆ by 3.3 Å and an atom of Li in Li by 4.1 Å, and another search could end elsewhere.", "The crystals have begun to react or mix, and the values include that. These atoms have lost at least half of their shortest bonds to their own crystal, and are bonded to the other: 2 Pb of Pb₂ZrTiO₆ (from O to Li).", "In the joined cell, through much of the slab of Li, some distances between neighbours have changed by about 0.4 Å beyond any strain, so it may no longer have the structure that is named.", "The comparison with measurements had no search of the whole zone, and took every spin–orbit shift from r²SCAN, so it doesn't test how the edges of Pb₂ZrTiO₆ are found here."], "why_null": "Values of other_endings that aren't known to be sound are left out."}, "run_times": ["structure search with the learned potential PET-MAD and D3 (210 atoms): 1,092 s on 16 vCPUs (AMD EPYC).", "r²SCAN+rVV10 potentials and edges of a bulk crystal in our DFT code (10 atoms): 7 s on 16 vCPUs (AMD EPYC).", "HSE06 band edges of a bulk crystal in our DFT code (10 atoms): 39 s on 16 vCPUs (Intel Xeon).", "r²SCAN+rVV10 relaxation of a slab in our DFT code, 6 runs (60 to 210 atoms): 41 to 3,847 s each on 16 vCPUs (AMD EPYC, Intel Xeon).", "r²SCAN+rVV10 single point of a slab in our DFT code, 2 runs (210 atoms): 292 to 325 s each on 60 vCPUs (AMD EPYC, Intel Xeon).", "r²SCAN+rVV10 single point of a slab in our DFT code, 3 runs (60 to 150 atoms): 50 to 360 s each on 16 vCPUs (Intel Xeon).", "HSE06 band edges of Pb₂ZrTiO₆, at listed points and over the zone, in our DFT code (10 atoms): 21 s on 16 vCPUs (AMD EPYC).", "HSE06 band edges of Pb₂ZrTiO₆ over the zone, without and with spin–orbit coupling, each started from r²SCAN, in our DFT code (10 atoms): 351 s on 16 vCPUs (Intel Xeon)."]}